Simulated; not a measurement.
{"property": "nucleation of a metal on a surface: a small cluster, flat against heaped", "metal": "Pd", "atoms": 3, "substrate": "α-cristobalite SiO₂(101) with 4.9 single silanols per nm²", "series": ["Pd clusters on α-cristobalite SiO₂(101) with 4.9 single silanols per nm², by the number of atoms", "Clusters of 3 atoms on α-cristobalite SiO₂(101) with 4.9 single silanols per nm², by the metal", "Clusters of 3 Pd atoms, by the substrate"], "slab": "The slab was cut from the bulk crystal, with two sheets of tetrahedra. Its lowest layers are held at the bulk's places, and their cut bonds are capped with H. Its top was annealed with the learned potential PET-MAD-S 1.6, and r²SCAN+rVV10 then chose among several forms. Its cell has 112 atoms.", "method": "Plane-wave PAW DFT, with a dipole correction, a 2×2 k-mesh and 0.03 eV of Gaussian smearing, from which the energies are extrapolated to none. r²SCAN+rVV10 (cutoff 570 eV) chose the structures. PBEsol (510 eV) and rev-vdW-DF2 (510 eV) relaxed those again wherever they give a value, with no wider search. All are on r²SCAN+rVV10's lattice. In the DFT code each final energy had a search for lower electronic states with collinear spins, which doesn't try every magnetic order. There is no spin–orbit, zero-point or thermal term, and no vibrations were calculated. The free atom is in each method's lowest state, which needn't be the real atom's.", "search": "The learned potentials PET-MAD-S v1.6.0 and PET-OMat-S v1.0.0 (with D3) and a third one relaxed 390 random, grown and altered starts, and any that split or came within 4.3 Å of its periodic image was dropped. r²SCAN+rVV10 at 450 eV on a 1×1 k-mesh shifted off Γ began to relax 19 of their low structures, and went on with 8, of which 4 had the full settings. A potential also chose some of the relaxations' steps, but every structure here ends on DFT's own forces (at most 0.06 eV/Å, or 0.08 in the other relaxed methods).", "definitions": "A cluster is heaped if an atom sits on top of others, or stands over 1.2 Å above one and clearly further from the slab, so an upright one counts. Any other is called flat, and can be tilted, puckered or even three-dimensional. Either may be a saddle. One under which a bond of the slab has parted counts apart, as reacted. Reactions, alloying and defects weren't searched for. But for their difference, the energies are of the lower of flat and heaped, and a positive binding is a gain.", "known_errors": "This method missed our own marks against measurements. In r²SCAN+rVV10, dimers' binding on metals had a median error of 47% (0.09 eV; always guessing the measured median gives 34%), too strong in 6 of 14, with the right sign in 10 of 11 changes over 0.1 eV. Lone atoms' binding, nearly all on metals, had a median error of 26% (0.53 eV; always guessing the measured median gives 15%), too strong in 21 of 26, with the right sign in 48 of 62 changes over 0.1 eV. Whether the flat cluster of six is the lower gave the observed wetting in 50 of 59 pairs, and wrongly said 'wets' in 9 and 'does not wet' in 0, while guessing that metals alone are wetted gets 50. No nitride, silica or passivated face was among these. A search of twice the effort from another seed, on 25 random pairs of this sort, ended over 0.1 eV lower for 8 of 129 structures and as much higher for 1 (by at most 1.2 eV, or 11% of that one's binding against free atoms). It found 6 forms that the first hadn't, and missed 3. With a denser mesh (and a metal one layer thicker) or a wider sheet, the binding per atom of 12 clusters of four against free atoms moved by at most 0.09 eV (2%). Heaped less flat moved by at most 0.11 eV (10% of its mean size), but for one case whose new search missed the lowest heap, by 2.0 eV.", "doubts": ["Bulk Pd is magnetic in r²SCAN+rVV10, which the real metal isn't.", "Some of these results are doubtful; see the notes after them."], "note": "Its flat form's atoms differ in height by 1.6 Å, so that form isn't a level layer.", "energies_eV": {"heaped less flat, for the whole cluster (positive if flat is lower)": {"r²SCAN+rVV10": -0.08, "rev-vdW-DF2": -0.12}, "binding per atom, against lone adatoms": {"r²SCAN+rVV10": 0.52, "PBEsol": 0.38, "rev-vdW-DF2": 0.59}, "binding of the last atom, against a lone adatom": {"r²SCAN+rVV10": 1.04, "PBEsol": 0.75, "rev-vdW-DF2": 1.24}, "energy per atom over the bulk metal": {"r²SCAN+rVV10": 2.46, "PBEsol": 2.47, "rev-vdW-DF2": 2.28}, "binding per atom, against free atoms": {"r²SCAN+rVV10": 1.98, "PBEsol": 1.98, "rev-vdW-DF2": 1.74}}, "agreement_on_the_sign": {"heaped less flat, for the whole cluster (positive if flat is lower)": "all 2 methods agree", "binding per atom, against lone adatoms": "all 3 methods agree"}, "changes_of_form": ["In PBEsol the flat cluster became heaped."], "reacted_over_the_lowest_intact_in_r²SCAN+rVV10_eV": -0.51, "structures_in_r²SCAN+rVV10": {"surface_cell_ang": [[12.86, 0.0], [-2.05, 12.69]], "flat": {"shape": "planar", "raised_atoms": 0, "distances_between_neighbours_ang": [2.45, 2.45, 2.53], "each_atom's_nearest_in_the_slab_ang": ["O 2.28, O 2.55", "O 2.43, H 2.77", "H 2.20"], "heights_over_the_clean_slab's_highest_atom_but_H_ang": [0.74, 0.77, 2.34], "largest_move_of_a_slab_atom_but_H_ang": 0.26, "bader_charge_e": 0.06, "atoms'_Hirshfeld_moments_muB": [0.3, -0.2, 0.0], "moment_of_the_cell_muB": 0.0, "highest_filled_and_lowest_empty_level_on_the_mesh_from_the_vacuum_eV": [-4.85, -4.09], "binding_within_the_cluster_lifted_off_and_frozen_eV": 4.21, "binding_of_that_frozen_cluster_to_the_slab_eV": 1.65, "distance_to_its_periodic_image_ang": 10.7, "atoms_from_its_middle_ang": ["Pd 1.33 0.18 -0.54", "Pd -0.91 -1.00 -0.51", "Pd -0.42 0.82 1.05"], "nearest_slab_atoms_ang": ["H -0.78 1.73 -0.91", "O 2.91 -1.08 -1.60", "O -1.36 -2.22 -2.56", "O 2.62 2.27 -1.22", "H 2.43 2.79 -0.44", "H 3.82 -0.96 -1.29", "O -0.20 0.14 -3.31", "Si -0.31 -1.45 -3.57", "O -0.95 2.28 -1.74"]}, "heaped": {"shape": "planar", "raised_atoms": 1, "distances_between_neighbours_ang": [2.43, 2.44, 2.52], "each_atom's_nearest_in_the_slab_ang": ["H 2.37", "O 2.33, H 2.63", "O 2.24, H 2.47"], "heights_over_the_clean_slab's_highest_atom_but_H_ang": [2.51, 0.7, 1.05], "largest_move_of_a_slab_atom_but_H_ang": 0.33, "bader_charge_e": 0.06, "atoms'_Hirshfeld_moments_muB": [0.0, 0.2, -0.2], "moment_of_the_cell_muB": 0.0, "highest_filled_and_lowest_empty_level_on_the_mesh_from_the_vacuum_eV": [-5.13, -4.44], "binding_within_the_cluster_lifted_off_and_frozen_eV": 4.21, "binding_of_that_frozen_cluster_to_the_slab_eV": 1.73, "distance_to_its_periodic_image_ang": 10.5, "atoms_from_its_middle_ang": ["Pd -0.40 0.76 1.09", "Pd -0.99 -0.76 -0.72", "Pd 1.39 0.00 -0.37"], "nearest_slab_atoms_ang": ["O 2.98 -0.88 -1.67", "O -1.31 -1.88 -2.74", "H -0.68 1.83 -1.01", "H 1.87 2.32 -1.07", "H 3.90 -0.73 -1.40", "Si -0.24 -1.14 -3.73", "O -0.11 0.44 -3.49", "O 2.69 2.79 -1.30", "O -0.75 2.45 -1.78"]}, "reacted": {"shape": "planar", "distances_between_neighbours_ang": [2.56, 2.58, 2.62], "each_atom's_nearest_in_the_slab_ang": ["H 1.68, O 2.21", "O 2.03, O 2.16", "H 1.67"], "heights_over_the_clean_slab's_highest_atom_but_H_ang": [1.48, 0.24, 2.77], "slab_bonds_parted": {"H–O": 1}, "largest_move_of_a_slab_atom_but_H_ang": 0.64, "bader_charge_e": 0.7, "atoms'_Hirshfeld_moments_muB": [0.5, 0.8, 0.5], "moment_of_the_cell_muB": 2.0, "highest_filled_and_lowest_empty_level_on_the_mesh_from_the_vacuum_eV": [-4.96, -4.24], "distance_to_its_periodic_image_ang": 10.7, "atoms_from_its_middle_ang": ["Pd 1.49 -0.26 -0.02", "Pd -0.75 0.33 -1.26", "Pd -0.74 -0.07 1.27"], "nearest_slab_atoms_ang": ["H 0.80 0.58 1.27", "O -1.07 2.33 -1.41", "O -0.73 -1.80 -1.62", "O 2.96 -1.01 -1.48", "H -0.02 -2.12 -1.05", "H 3.16 -1.95 -1.41", "H -3.01 2.01 -1.55", "Si -0.57 2.93 -2.79", "O -0.28 1.77 -3.93", "O -0.06 -0.87 -4.08", "Si -0.68 -2.11 -3.25", "Si 0.71 0.55 -4.28"]}}, "lone_adatom": {"binding_against_the_free_atom_eV": {"r²SCAN+rVV10": 1.46, "PBEsol": 1.6, "rev-vdW-DF2": 1.15}, "in_r²SCAN+rVV10": {"each_atom's_nearest_in_the_slab_ang": ["O 2.11, O 2.13"], "heights_over_the_clean_slab's_highest_atom_but_H_ang": [0.15], "largest_move_of_a_slab_atom_but_H_ang": 0.53, "bader_charge_e": -0.03, "atoms'_Hirshfeld_moments_muB": [0.0], "moment_of_the_cell_muB": 0.0, "highest_filled_and_lowest_empty_level_on_the_mesh_from_the_vacuum_eV": [-4.41, -1.74]}}, "free_atom's_unpaired_electrons": {"r²SCAN+rVV10": 0.0, "PBEsol": 0.0, "rev-vdW-DF2": 0.0, "HSE06+D3(BJ)": 0.0}, "bulk_metal_cohesive_energy_eV": {"r²SCAN+rVV10": 4.44, "PBEsol": 4.44, "rev-vdW-DF2": 4.02}, "clean_slab_in_r²SCAN+rVV10": {"band_edges_from_the_vacuum_on_a_2x2_mesh_through_Gamma_eV": [-8.31, -1.59]}, "other_runs": "Those of the lone adatom, the clean slab and the other references are in this pair's record of two atoms, and each smaller cluster's in its own.", "notes_on_the_results": {"doubts": ["With 3 Pd a reacted structure lies lower in r²SCAN+rVV10, so the intact ones that the energies use are only metastable."]}, "run_times": ["relaxations with a learned potential, and not DFT, 4 runs (115 atoms): 1 to 28 s each on one shared H100.", "search for a cluster's structures on the learned potential PET-MAD-S v1.6.0 (115 atoms): 788 s on 8 vCPUs (AMD EPYC).", "search for a cluster's structures on the learned potential PET-OMat-S v1.0.0 (115 atoms): 1,063 s on 8 vCPUs (AMD EPYC).", "r²SCAN+rVV10 points of a first look at a cluster, in the DFT code, 9 runs (115 atoms): 132 to 796 s each on 8 vCPUs (AMD EPYC, Intel Xeon).", "r²SCAN+rVV10 points of a first look at a cluster (first steps chosen on PET-MAD-S v1.6.0, corrected to them), in the DFT code, 5 runs (115 atoms): 143 to 351 s each on 8 vCPUs (AMD EPYC, AMD EPYC 9755).", "r²SCAN+rVV10 points of a first look at a cluster (first steps chosen on PET-OMat-S v1.0.0, corrected to them), in the DFT code, 5 runs (115 atoms): 127 to 394 s each on 8 vCPUs (AMD EPYC, AMD EPYC 9755, Intel Xeon).", "r²SCAN+rVV10 points that relax a cluster (first steps chosen on PET-MAD-S v1.6.0, corrected to them), in the DFT code, 2 runs (115 atoms): 270 to 435 s each on 8 vCPUs (AMD EPYC 9755, Intel Xeon).", "r²SCAN+rVV10 points that relax a cluster, in the DFT code, 6 runs (115 atoms): 78 to 340 s each on 8 vCPUs (AMD EPYC, Intel Xeon).", "r²SCAN+rVV10 points that relax a cluster, with the search for lower states (first steps chosen on PET-MAD-S v1.6.0, corrected to them), in the DFT code (115 atoms): 944 s on 16 vCPUs (Intel Xeon).", "r²SCAN+rVV10 points that relax a cluster, with the search for lower states, in the DFT code, 3 runs (115 atoms): 798 to 1,191 s each on 16 vCPUs (AMD EPYC 9755, Intel Xeon).", "PBEsol points that relax a cluster, with the search for lower states (first steps chosen on PET-MAD-S v1.6.0, corrected to them), in the DFT code (115 atoms): 415 s on 16 vCPUs (AMD EPYC 9R45).", "rev-vdW-DF2 points that relax a cluster, with the search for lower states (first steps chosen on PET-MAD-S v1.6.0, corrected to them), in the DFT code (115 atoms): 296 s on 16 vCPUs (Intel Xeon).", "r²SCAN+rVV10 single points of a cluster lifted off its slab, with the search for lower states, in the DFT code, 2 runs (3 atoms): 592 to 607 s each on 8 vCPUs (AMD EPYC 9755).", "PBEsol points that relax a cluster, with the search for lower states, in the DFT code (115 atoms): 257 s on 16 vCPUs (AMD EPYC).", "rev-vdW-DF2 points that relax a cluster, with the search for lower states, in the DFT code (115 atoms): 635 s on 16 vCPUs (Intel Xeon)."]}